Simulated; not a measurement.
{"property": "segregation of a dopant, solute or vacancy to a planar fault", "host": "TiN", "host_structure": "rock-salt", "fault": "coherent twin boundary through the cations on (1 1 1)", "guest": "Ta on a site of Ti", "series": ["Guests on sites of Ti at the coherent twin boundary through the cations on (1 1 1) in rock-salt TiN"], "definition": "A segregation energy is that of the cell with the guest at a site, less that with it at the reference, 7.4 Å from the fault's middle. A negative one means that the fault binds the guest. The crystal is mirrored across the boundary.", "method": "r²SCAN in our DFT code, with plane waves and PAW, in a fixed periodic cell of 252 sites, in which the faults lie 17 Å apart and the guest 9.0 Å from its images. The learned potential PET-MAD, which knows no charge, relaxed 12 starts, with the guest or its neighbours pushed off each site. r²SCAN relaxed every atom, from each ideal site, keeping each start's symmetry. The plane waves faded out smoothly about a cutoff of 510 eV, with Gaussian smearing of 0.2 eV, and energies are taken to zero width. It was relaxed on 3×3×1 k-points, and its energy is on 8×8×2. Our DFT code's search for lower electronic states ran on each final structure, on the coarser mesh, and included magnetic ones. PBEsol and RPBE repeated the main sites as single points on r²SCAN's structures, at 480 and 480 eV. The structures were scaled by 0.993 for PBEsol and 1.010 for RPBE, which brings the pure host to that functional's own volume. As one of a random few per cent, r²SCAN's single points were repeated in VASP 6.6.1, at 520 eV and from our DFT code's moments, on the coarser mesh and with our DFT code's change to the finer one added. There is no spin–orbit coupling, and no vibration or temperature. Neighbours are listed out to 2.58 Å, or to 1.22 times the nearest one's distance if that is more. The guest was also pushed 0.3 Å and relaxed again, at the twin's own site along the normal and both ways in the plane, and at the farthest site along the normal.", "known_errors": "These segregation energies haven't been checked against measurements. Wider or longer cells, or denser k-meshes, moved the energies of ten substitutional solutes in nonmagnetic elemental metals by 0.005 eV (5%) on average, and at most by 0.02. Larger cells weren't tried in compounds. A search with three times the starts and no symmetry changed one of 13 cases drawn at random, none of them an interstitial, by over 0.01 eV. That was Ni in TiN, by 0.06, which can leave its site in several directions. A metal's expansion is an estimate, corrected by the finer mesh's stress and a guessed stiffness, and can differ by 0.05 Å from its relaxed structure's.", "segregation_energy_on_the_site_nearest_the_fault's_middle_eV": {"r2SCAN": -0.566, "PBEsol": -0.491, "RPBE": -0.47, "r2SCAN in VASP": -0.566}, "agreement": "The methods agree on the sign. They span 0.096, or 18% of their mean size.", "sites": [{"height_ang": 0.0, "segregation_energy_eV": {"r2SCAN": -0.566, "PBEsol": -0.491, "RPBE": -0.47, "r2SCAN in VASP": -0.566}, "r2SCAN": {"without_the_guest": {"neighbours_ang": "6 N at 2.159", "bader_charge_e": 1.68}, "neighbours_ang": "6 N at 2.162", "move_off_the_site_ang": 0.0, "bader_charge_e": 1.89, "segregation_on_the_coarser_mesh_eV": -0.546}}, {"height_ang": -2.48, "segregation_energy_eV": {"r2SCAN": -0.065, "PBEsol": -0.051, "RPBE": -0.062, "r2SCAN in VASP": -0.063}, "r2SCAN": {"without_the_guest": {"neighbours_ang": "3 N at 2.096, 3 N at 2.116", "bader_charge_e": 1.88}, "neighbours_ang": "3 N at 2.113, 3 N at 2.133", "move_off_the_site_ang": 0.01, "bader_charge_e": 2.28, "segregation_on_the_coarser_mesh_eV": -0.051}}, {"height_ang": -4.94, "segregation_energy_eV": {"r2SCAN": 0.012}, "r2SCAN": {"without_the_guest": {"neighbours_ang": "3 N at 2.113, 3 N at 2.126", "bader_charge_e": 1.82}, "neighbours_ang": "3 N at 2.133, 3 N at 2.143", "move_off_the_site_ang": 0.0, "bader_charge_e": 2.17, "segregation_on_the_coarser_mesh_eV": 0.02}}, {"height_ang": -7.37, "role": "the reference", "stands_at_eV": 0.0, "r2SCAN": {"without_the_guest": {"neighbours_ang": "3 N at 2.111, 3 N at 2.120", "bader_charge_e": 1.83}, "neighbours_ang": "3 N at 2.132, 3 N at 2.137", "move_off_the_site_ang": 0.0, "bader_charge_e": 2.19}}], "change_in_the_fault's_energy_for_each_percent_of_those_sites_mJ_per_m2": {"about": "It's an estimate for dilute guests spread at random, with no segregation. One part sums the energies on the 3 atomic planes of Ti nearest the fault, and is uncertain by about 0.7, from the reference alone. The other is from the fault's own stress, as each per cent changes the lattice by +0.047%, taken as alike along all axes.", "r2SCAN": -11.3, "its_parts": {"from_the_sites": -14.4, "from_the_lattice": 3.1}}, "relaxation_volume_at_the_reference_from_the_cell's_pressure_r2SCAN_ang3": 2.7, "clean_fault_r2SCAN": {"energy_mJ_per_m2": 437, "expansion_along_the_normal_ang": 0.09, "volume_for_each_site_ang3": 9.53}, "perfect_crystal_r2SCAN": {"space_group": "Fm-3m (225)", "unstrained_cell_to_which_the_indices_refer": {"a_ang": 4.232, "b_ang": 4.232, "c_ang": 4.232, "alpha": 90.0, "beta": 90.0, "gamma": 90.0}, "bulk_modulus_at_fixed_shape_and_sites_GPa": 296}, "structures_r2SCAN": {"about": "The atoms are those nearest the guest, in Å from it, with z along the fault's normal.", "cell_ang": [[8.978, 0.0, 0.0], [-4.489, 7.775, 0.0], [0.0, 0.0, 34.388]], "at_a_height_of_0.0_ang": ["Ta 0.000 0.000 0.000", "N -1.493 -0.862 -1.304", "N -1.493 -0.862 1.304", "N 0.000 1.724 -1.304", "N 0.000 1.725 1.304", "N 1.493 -0.862 -1.304", "N 1.493 -0.862 1.304", "Ti 1.508 2.590 0.000", "Ti -1.489 -2.601 0.000", "Ti 2.997 0.011 0.000", "Ti 1.489 -2.601 0.000", "Ti -2.997 0.011 0.000", "Ti -1.508 2.590 0.000", "Ti 1.511 0.872 -2.522", "Ti 1.511 0.872 2.521", "Ti 0.000 -1.745 -2.522", "Ti 0.000 -1.745 2.521", "Ti -1.511 0.872 -2.522", "Ti -1.511 0.872 2.521", "N 2.995 1.729 -1.300", "N 2.995 1.729 1.300", "N 0.000 -3.458 -1.300", "N 0.000 -3.458 1.300", "N -2.995 1.729 -1.300", "N -2.995 1.729 1.300", "N 0.000 0.000 -3.715", "N 0.000 0.000 3.715"], "at_the_reference": ["Ta 0.000 0.000 0.000", "N 1.510 0.872 1.227", "N 0.000 -1.744 1.227", "N -1.510 0.872 1.227", "N -1.507 -0.870 -1.240", "N 0.000 1.740 -1.240", "N 1.507 -0.870 -1.240", "Ti -1.508 -0.870 2.453", "Ti 0.000 1.741 2.453", "Ti 1.508 -0.870 2.453", "Ti 1.508 2.612 -0.004", "Ti -1.508 -2.612 -0.004", "Ti 3.016 0.000 -0.004", "Ti 1.508 -2.612 -0.004", "Ti -3.016 0.000 -0.004", "Ti -1.508 2.612 -0.004", "Ti 1.508 0.870 -2.478", "Ti 0.000 -1.741 -2.478", "Ti -1.508 0.870 -2.478", "N 2.992 -1.728 1.217", "N 0.000 3.455 1.217", "N -2.992 -1.728 1.217", "N 2.992 1.727 -1.231", "N 0.000 -3.455 -1.231", "N -2.992 1.727 -1.231", "N 0.000 0.000 3.673", "N 0.000 0.000 -3.675"]}, "run_times": ["r²SCAN relaxation of the perfect crystal, in our DFT code (2 atoms): 21 s on 8 vCPUs (AMD EPYC).", "a search of a boundary's structures on the learned potential PET-MAD (28 atoms): 35 s on 16 vCPUs (Intel Xeon).", "r²SCAN relaxation of a fault, with single points of it and of the perfect crystal, in our DFT code (28 atoms): 541 s on 16 vCPUs (AMD EPYC).", "a search of a guest's sites and forms on the learned potential PET-MAD (252 atoms): 91 s on 16 vCPUs (AMD EPYC).", "r²SCAN runs of the wide cell without a guest, in our DFT code, 2 runs (252 atoms): 259 to 843 s each on 16 vCPUs (AMD EPYC, Intel Xeon).", "r²SCAN relaxation and single point of a guest at one site, in our DFT code, 8 runs (252 atoms): 909 to 2,851 s each on 32 vCPUs (AMD EPYC, Intel Xeon).", "PBEsol search for the perfect crystal's volume, in our DFT code (2 atoms): 8 s on 8 vCPUs (AMD EPYC).", "PBEsol single points on r²SCAN's structures, in our DFT code, 3 runs (252 atoms): 1,222 to 2,385 s each on 16 vCPUs (AMD EPYC, AMD EPYC 9755, Intel Xeon).", "RPBE search for the perfect crystal's volume, in our DFT code (2 atoms): 6 s on 8 vCPUs (AMD EPYC).", "RPBE single points on r²SCAN's structures, in our DFT code, 3 runs (252 atoms): 1,277 to 2,579 s each on 16 vCPUs (AMD EPYC, AMD EPYC 9755, Intel Xeon)."]}